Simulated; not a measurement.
{"material": "Fm-3m Co₂MnSi(110) on Fddd Sc₂Te₃(001)", "family": "metals on semiconductors and insulators", "design": {"substrate": "Sc2Te3", "film": "Co2MnSi", "fit": 1}, "method": "One abrupt interface between two stoichiometric slabs in vacuum, at 0 K, with the film strained to the substrate. Indices are on the axes of each space group's standard setting. Each crystal was relaxed beforehand in r²SCAN+rVV10 in VASP. The learned potential PET-MAD ranked its faces and endings, and with D3 chose the arrangement, and but for magnetic metals and some other magnets set the film's thinning and inner displacements and each slab's far face, which DFT holds as they are. r²SCAN+rVV10 in our DFT code (PAW, 480 eV, dipole correction) relaxed up to 6 Å on each side of the interface, and the same atoms of each slab alone, for up to three pairs of endings. The values are those of the pair with the highest work of separation less the cost of its two cuts, which is the potential's less what the bare slabs gain in DFT. Band edges are those of the unstrained bulk crystals in HSE06, plus any spin–orbit shift from r²SCAN in VASP, lined up by the atoms' potentials in each slab's middle, and followed to the interface along any field there.", "check_against_measurements": {"summary": "The barriers were compared with published measurements on 249 pairs, whatever face was measured and with a pair's two barriers related by its measured gap, and were 0.45 eV off for electrons and 0.53 for holes (root mean square), with the largest misses on wide gaps. Their differences between two substrates under one metal beat predicting none, though for electrons only narrowly without the gaps of over 5 eV, but those between two metals on one substrate didn't: they were 0.44 eV off against 0.38, though 70% of those measured at 0.2 eV or more had the right sign. The works were compared with those of 62 pairs, mostly from liquid drops on ceramics or glass and then raised by 28% (the median by which the solid metals' calculated surface energies exceed their liquids' measured surface tensions), and were 0.76 J/m² too high on average, most of all on nitrides, SiC and diamond, and their differences were worse than predicting none (1.04 against 0.54 J/m²). The dipole is unchecked. Where two metals' barriers were calculated to differ by 0.65 eV or more, the measured difference was typically a third of that, so a ranking of metals is the calculation's, and may not hold in real contacts. The 25 electron barriers that were calculated at 0.6 eV or less, with 1.5 eV or more for holes, were 0.5 eV too low on average. About a fifth of the library was added after this comparison: most of its magnets, ordered alloys and semimetals, every crystal of over 24 atoms, and those with Pr, Nd or a noble gas. Eleven electron barriers with those metals, seven of them Cr's, were then 0.77 eV off, or 0.43 without Cr on BN, which was 2.2 eV too low. Three more were stopped unfinished.", "properties": {"electron barrier": {"bar": "missed, with an error in a change of substrate of 0.63 eV, against a bar of 0.40 and 1.31 for predicting no change", "least_change_taken_as_resolved": "0.65 eV"}, "hole barrier": {"bar": "missed, with an error in a change of substrate of 0.80 eV, against a bar of 0.40 and 1.71 for predicting no change", "least_change_taken_as_resolved": "0.8 eV"}}, "failed": {"a barrier's change between two metals on one substrate": "an error of 0.44 eV, against a bar of 0.40 and 0.38 for predicting no change", "work of separation": "an error in a change of 1.04 J/m², against a bar of 0.45 and 0.54 for predicting no change"}}, "known_limit": "Against measurements of liquid metals on crystals with a gap, this method's works of separation did worse than predicting no change. They are those of ideal, clean faces, and can be many times the measured ones, above all on diamond, SiC and nitrides.", "warnings": ["Nothing tests how far the two crystals would react in time, or whether this interface could be grown. Other faces, endings or oxygen contents can give very different values."], "caution": "Some of these results are doubtful; see the notes after them.", "substrate": {"formula": "Sc2Te3", "space_group": "Fddd", "lattice_lengths_A": [8.261, 11.688, 24.725], "face": "(001)", "cells_in_the_ending": 1, "outer_planes_before_relaxing": "ScTe₂, Sc₂Te₂ at 2.1 Å", "on_the_relaxed_bare_face": "each element's outermost atom lies at a depth of 0.0 Å for Te and 0.5 Å for Sc", "hse06_gap_eV": 0.33, "r2scan_rvv10_gap_without_spin_orbit_coupling_eV": 0.25, "spin_orbit_coupling_included": true, "bare_ionisation_energy_eV": 4.74, "bare_electron_affinity_eV": 4.41}, "film": {"formula": "Co2MnSi", "space_group": "Fm-3m", "lattice_lengths_A": [5.573, 5.573, 5.573], "face": "(110)", "cells_in_the_ending": 1, "outer_planes_before_relaxing": "Co₂MnSi, Co₂MnSi at 2.0 Å", "on_the_relaxed_bare_face": "each element's outermost atom lies at a depth of 0.0 Å for Mn, 0.0 Å for Co and 0.2 Å for Si", "note": "The lattice lengths are the unstrained crystal's, and the bare levels the strained film's.", "bare_work_function_eV": 4.7}, "fit": "2 cells of Co₂MnSi(110) on 1 of Sc₂Te₃(001), with [1-12] along [110], in 48.3 Å² and 88 atoms; the film is strained by +4.9% and +4.8% in the plane and −5.3% along its normal", "values": {"electron_barrier_eV": 0.11, "hole_barrier_eV": 0.22, "work_of_separation_J_per_m2": 1.9, "shortest_distance_across_A": 2.56, "interface_dipole_eV": 0.18}, "standard_errors": {"electron_barrier_eV": 0.2, "hole_barrier_eV": 0.2, "interface_dipole_eV": 0.2}, "definitions": {"electron_barrier_eV": "The substrate's conduction edge less the Fermi level.", "hole_barrier_eV": "The Fermi level less the substrate's valence edge.", "work_of_separation_J_per_m2": "The energy to part the interface into two relaxed slabs, with the film still strained.", "shortest_distance_across_A": "The shortest distance between an atom of the substrate and one of the film.", "interface_dipole_eV": "How far joining raises the film's levels against the substrate's, from where a common vacuum level puts them.", "standard_errors": "Rough allowances for tied endings, a field in a slab, charge in r²SCAN's bands or a semimetal's gap on the k-mesh. They aren't statistical, and leave out the method's own error."}, "search": ["the learned potential PET-MAD, with D3's dispersion, relaxed 32 placings, and has a work of separation of 1.71 J/m² for this one", "Sc₂Te₃ ends, before relaxing and in one cell of its face, in ScTe₂, Sc₂Te₂ at 2.1 Å", "Co₂MnSi ends, before relaxing and in one cell of its face, in Co₂MnSi, Co₂MnSi at 2.0 Å", "the potential has no spin, and was given Ni in place of Co", "in the search, ferromagnetic Co₂MnSi kept its bulk's structure throughout"], "other_endings": [], "bonding": "shortest distance across 2.56 Å (Co–Te, the film's atom first); contacts within 1.17 times their covalent radii and 0.7 Å of both atoms' shortest: Co–Te 8.3 per nm² at 2.56–2.62 Å, Co–Sc 4.1 per nm² at 2.60 Å, Mn–Te 8.3 per nm² at 2.87 Å, Si–Sc 4.1 per nm² at 3.06 Å", "structure": {"cell_A": [[7.156, 0.0, 0.0], [2.388, 6.746, 0.0], [0.0, 0.0, 48.0]], "symbols": "Te Te Sc Sc Te Te Sc Sc Te Te Te Te Sc Sc Te Te Sc Sc Te Te Te Te Sc Sc Te Te Sc Sc Te Te Te Te Sc Sc Te Te Sc Sc Te Te Co Co Mn Si Co Co Mn Si Co Co Mn Si Co Co Mn Si Co Co Mn Si Co Co Mn Si Co Co Mn Si Co Co Mn Si Co Co Mn Si Co Co Mn Si Co Co Mn Si Co Co Mn Si", "substrate_atoms": 40, "positions_from_the_learned_potential_A": [[7.02, 4.97, 6.98], [2.53, 1.78, 6.99], [4.77, 3.38, 7.53], [3.58, 0.0, 9.03], [6.02, 1.58, 9.24], [3.52, 5.17, 9.24], [8.35, 3.37, 9.03], [4.77, 3.38, 11.22], [2.4, 1.71, 11.15], [7.15, 5.04, 11.15], [3.58, 5.06, 13.23], [5.96, 1.69, 13.23], [1.19, 3.37, 13.26], [4.77, 3.37, 15.28], [7.14, 5.08, 15.29], [2.4, 1.66, 15.29], [2.39, 6.75, 15.3], [1.19, 3.37, 17.32], [5.96, 1.69, 17.35], [3.58, 5.06, 17.35], [2.39, 1.69, 19.41], [7.16, 5.06, 19.41], [0.0, -0.0, 19.44], [8.35, 3.37, 21.46], [3.6, 5.03, 21.47], [5.95, 1.71, 21.47], [5.97, 6.75, 21.48], [0.0, -0.0, 23.5], [7.16, 5.06, 23.53], [2.39, 1.69, 23.53], [5.96, 1.7, 25.56], [3.59, 5.04, 25.56], [3.58, 0.0, 25.57], [0.01, 0.0, 27.55], [2.35, 1.75, 27.62], [7.2, 5.0, 27.62], [4.78, 3.38, 27.57], [3.57, 0.0, 29.51], [3.53, 5.02, 29.66], [6.02, 1.72, 29.66], [3.58, 2.53, 41.02], [1.19, 0.85, 41.02], [8.35, 3.38, 41.02], [5.96, 1.69, 41.02], [7.16, 2.53, 39.15], [2.39, 4.22, 39.15], [7.16, 0.0, 39.15], [2.39, 1.69, 39.15], [3.58, 2.53, 37.29], [1.19, 0.85, 37.29], [8.35, 3.38, 37.29], [5.96, 1.69, 37.29], [7.16, 2.53, 35.42], [2.39, 4.22, 35.42], [7.16, 0.0, 35.42], [2.39, 1.69, 35.42], [3.58, 2.53, 33.56], [1.19, 0.85, 33.56], [8.35, 3.38, 33.56], [5.96, 1.69, 33.56], [7.16, 2.53, 31.69], [2.39, 4.22, 31.69], [7.16, 0.0, 31.69], [2.39, 1.69, 31.69], [8.35, 5.91, 41.02], [5.96, 4.22, 41.02], [3.58, 0.0, 41.02], [3.58, 5.06, 41.02], [4.77, 5.91, 39.15], [4.77, 0.85, 39.15], [4.77, 3.38, 39.15], [7.16, 5.06, 39.15], [8.35, 5.91, 37.29], [5.96, 4.22, 37.29], [3.58, 0.0, 37.29], [3.58, 5.06, 37.29], [4.77, 5.91, 35.42], [4.77, 0.85, 35.42], [4.77, 3.38, 35.42], [7.16, 5.06, 35.42], [8.35, 5.91, 33.56], [5.96, 4.22, 33.56], [3.58, 0.0, 33.56], [3.58, 5.06, 33.56], [4.77, 5.91, 31.69], [4.77, 0.85, 31.69], [4.77, 3.38, 31.69], [7.16, 5.06, 31.69]], "relaxed_positions_A": [[7.02, 4.97, 6.98], [2.53, 1.78, 6.99], [4.77, 3.38, 7.53], [3.58, 0.0, 9.03], [6.02, 1.58, 9.24], [3.52, 5.17, 9.24], [8.35, 3.37, 9.03], [4.77, 3.38, 11.22], [2.4, 1.71, 11.15], [7.15, 5.04, 11.15], [3.58, 5.06, 13.23], [5.96, 1.69, 13.23], [1.19, 3.37, 13.26], [4.77, 3.37, 15.28], [7.14, 5.08, 15.29], [2.4, 1.66, 15.29], [2.39, 6.75, 15.3], [1.19, 3.37, 17.32], [5.96, 1.69, 17.35], [3.58, 5.06, 17.35], [2.39, 1.69, 19.41], [7.16, 5.06, 19.41], [0.0, 0.0, 19.44], [8.35, 3.37, 21.46], [3.6, 5.03, 21.47], [5.95, 1.71, 21.47], [5.97, 6.75, 21.48], [0.0, 0.0, 23.5], [7.16, 5.06, 23.53], [2.39, 1.69, 23.53], [5.96, 1.69, 25.57], [3.59, 5.05, 25.57], [3.58, -0.0, 25.59], [0.0, -0.0, 27.56], [2.36, 1.73, 27.64], [7.19, 5.01, 27.64], [4.78, 3.37, 27.56], [3.58, -0.01, 29.59], [3.53, 5.01, 29.69], [6.03, 1.73, 29.69], [3.59, 2.52, 41.25], [1.2, 0.83, 41.25], [8.36, 3.36, 41.25], [5.97, 1.67, 41.25], [7.17, 2.52, 39.38], [2.4, 4.2, 39.38], [7.17, -0.01, 39.38], [2.4, 1.67, 39.38], [3.59, 2.52, 37.52], [1.2, 0.83, 37.52], [8.36, 3.36, 37.52], [5.97, 1.67, 37.52], [7.14, 2.5, 35.6], [2.42, 4.22, 35.6], [7.16, -0.01, 35.6], [2.4, 1.67, 35.61], [3.58, 2.52, 33.68], [1.2, 0.83, 33.68], [8.36, 3.36, 33.71], [5.99, 1.69, 33.68], [7.23, 2.57, 31.79], [2.32, 4.16, 31.79], [7.16, -0.01, 31.68], [2.41, 1.66, 31.88], [8.36, 5.89, 41.25], [5.98, 4.2, 41.25], [3.59, -0.01, 41.25], [3.59, 5.05, 41.25], [4.78, 5.89, 39.38], [4.78, 0.83, 39.38], [4.78, 3.36, 39.38], [7.17, 5.05, 39.38], [8.36, 5.89, 37.52], [5.98, 4.2, 37.52], [3.59, -0.01, 37.52], [3.59, 5.05, 37.52], [4.75, 5.87, 35.59], [4.81, 0.85, 35.59], [4.78, 3.36, 35.6], [7.17, 5.05, 35.61], [8.35, 5.89, 33.68], [5.97, 4.21, 33.68], [3.59, -0.01, 33.71], [3.57, 5.04, 33.68], [4.82, 5.92, 31.77], [4.74, 0.81, 31.77], [4.78, 3.37, 31.69], [7.15, 5.07, 31.88]], "largest_force_eV_per_A": 0.041}, "notes_on_the_results": {"warnings": ["r²SCAN all but closes Sc₂Te₃'s gap, so its edges are less sure.", "The Fermi level has reached r²SCAN's own conduction band, whose carriers hold it back, so the barriers are less sure. The edges are read just behind the relaxed atoms."]}, "run_times": ["structure search with the learned potential PET-MAD and D3 (88 atoms): 157 s on 16 vCPUs (AMD EPYC).", "r²SCAN+rVV10 potentials and edges of a bulk crystal in our DFT code (20 atoms): 26 s on 16 vCPUs (Intel Xeon).", "HSE06 band edges of a bulk crystal in our DFT code (20 atoms): 36 s on 60 vCPUs (AMD EPYC).", "r²SCAN+rVV10 relaxation of a slab in our DFT code, 3 runs (40 to 88 atoms): 55 to 2,623 s each on 16 vCPUs (AMD EPYC, Intel Xeon).", "r²SCAN+rVV10 single point of a slab in our DFT code (88 atoms): 414 s on 60 vCPUs (Intel Xeon).", "r²SCAN+rVV10 single point of a slab in our DFT code, 2 runs (40 to 48 atoms): 77 to 209 s each on 16 vCPUs (AMD EPYC)."]}